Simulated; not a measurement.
{"subject": "a clean grain boundary", "material": "Si (diamond)", "boundary": "Σ83 (735)[11-2] symmetric tilt boundary", "method": "Plane-wave PAW DFT in our DFT code, at 0 K, without vibrations or spin–orbit coupling. The cell is a periodic bicrystal of 106 atoms, with two equivalent boundaries about 16 Å apart. r²SCAN relaxed its atoms (to 0.01 eV/Å, from a shaken start in place of the program's test for saddles) and its third vector, with the other two held at r²SCAN's bulk lattice. The boundary's energy is the bicrystal's excess over the perfect crystal, on the same k-points in the plane. The work of separation is the energy to part one boundary into two faces in the same repeat, so it has no plastic work and no larger reconstruction. The faces are as the cut leaves them, and may keep part of the boundary. r²SCAN relaxed the faces on a coarser mesh, and their energy is on the bicrystal's. The values in HSE06 and PBEsol are single points on r²SCAN's structures, scaled evenly to each method's own bulk volume. The bicrystal's mesh has 6 k-points (5 in HSE06), a Gaussian smearing of 0.01 eV is extrapolated to none, and the smooth cutoff's middle is 450 eV in r²SCAN, 300 eV in HSE06 and 450 eV in PBEsol. The search for lower electronic states was on for these energies.", "search": "Potentials only proposed the structures. 6,069 trials, many with annealing, varied the grains' slide and the boundary's number of atoms, in repeats of up to 2 coincidence cells. Most ran on Tersoff's and Kumagai's potentials for silicon, scaled to this lattice, and the learned potential PET-MAD ranked the best. The first two searches, which were independent, ended on the same energy. r²SCAN relaxed 6 candidates, and this is the lowest that ended soundly, or the simplest within 0.003 J/m² plus 0.7% of it. The cut is the weakest that the potential found among 70 flat and wavy ones, with the two weakest compared in r²SCAN.", "lab_check": "Our energies of semiconductors' boundaries have no lab check, as we found no usable measurement in Si or Ge.", "our_tests": "These are of samples from all our crystals. Of 62 boundaries searched again, about three times as long and from other seeds, 4 fell by 3 to 5% in energy and no other by over 1%. In 30, grains 1.7 times as thick changed the energy by 1.3% on average (at most 6.5%), and the excess volume by 0.03 Å (10% of its mean). Relaxing 13 again, with no symmetry and the program's own tolerances and test for saddles, left 12 within 0.5%, while one grain of the other transformed. On six, VASP's r²SCAN was within 3% of our DFT code's in the work of separation, and in the energy within 4%, or 0.003 J/m² for a twin of 0.02.", "doubts": ["Its work of separation is an upper bound, as a larger repeat or a further search may find a weaker cut."], "geometry": {"relation": "The upper grain is the lower one turned by 180° about the boundary's normal.", "disorientation_deg": 42.7, "lower_grain's_directions": {"x": "[11-2]", "y": "[-11 19 4]"}, "r²SCAN_lattice_constants_A": [5.444, 5.444, 5.444], "in_series": ["symmetric tilt about [11-2], at 143.8° (the tilt angle, which is 0° on (1-10))"]}, "boundary_energy_J_m2": {"r²SCAN": 0.866, "HSE06": 0.867, "PBEsol": 0.761}, "work_of_separation_J_m2": {"r²SCAN": 2.56, "HSE06": 2.58, "PBEsol": 2.44}, "agreement": "The methods agree on the sign of the boundary's energy, and span 12% of r²SCAN's value. The methods agree on the sign of the work of separation, and span 5% of r²SCAN's value.", "r²SCAN_plain_faces": {"about": "r²SCAN relaxed the perfect crystal's slab, 14 Å thick or more and in its smallest repeat, at the flat cut on this plane that the potential found weakest. Where the grains' planes differ, it's the mean of their two slabs. The work to those faces is the work of that cleaving less the boundary's energy.", "work_of_cleaving_the_perfect_crystal_J_m2": 3.29, "work_of_separation_to_those_faces_J_m2": 2.42}, "r²SCAN_form": {"about": "A bond joins atoms within 2.95 Å. An atom is disturbed if its nearest shells, of twelve or more atoms, lie, as a root mean square, over a tenth of the shortest bond from their places in either grain. A hole's radius is the distance from its middle to the nearest nucleus. Counts are for one boundary.", "excess_volume_A3_per_A2": 0.19, "repeat_in_coincidence_cells": 1, "repeat's_area_A2": 67.5, "the_boundary's_plane_is": "no mirror or glide plane", "disturbed_atoms_per_nm2": 41.5, "net_bonds_missing_per_nm2": 0.0, "bonds_cut_in_separation_per_nm2": 13.3, "shortest_distances_A": {"bicrystal": {"Si–Si": 2.28}, "bulk": {"Si–Si": 2.36}}, "roomiest_hole's_radius_A": {"bicrystal": 2.79, "bulk": 2.36}}, "r²SCAN_sites": {"about": "The 12 most disturbed of the boundary's unlike sites, and then the bulk's.", "columns": ["element", "height_over_the_boundary_A", "in_each_repeat", "bonds", "shortest_bond_A", "mean_bond_A", "voronoi_volume_A3"], "rows": [["Si", 0.53, 1, 4, 2.29, 2.32, 22.4], ["Si", -1.0, 1, 4, 2.29, 2.35, 20.8], ["Si", 0.0, 1, 4, 2.35, 2.37, 24.1], ["Si", -0.01, 1, 4, 2.28, 2.32, 21.0], ["Si", -1.32, 1, 4, 2.36, 2.39, 21.0], ["Si", -0.08, 1, 4, 2.35, 2.38, 21.1], ["Si", 0.77, 1, 4, 2.34, 2.4, 23.0], ["Si", 1.0, 1, 4, 2.31, 2.33, 20.0], ["Si", -1.29, 1, 4, 2.34, 2.36, 20.5], ["Si", 1.85, 1, 4, 2.28, 2.32, 19.3], ["Si", 2.12, 1, 4, 2.32, 2.35, 20.4], ["Si", -2.31, 1, 4, 2.35, 2.36, 21.0], ["Si", "bulk", null, 4, 2.36, 2.36, 20.2]]}, "band_edges_eV": {"about": "The bicrystal's levels are of its sampled k-points alone, which can miss their extremes by tenths of an eV, and a level within about 0.05 eV of an edge can't be told from it. The grains' edges are the perfect crystal's, aligned by the potentials at the atoms in their middles, and where the grains differ, the edge nearer to midgap is taken, and their offset alone narrows the cell's gap. A level beyond its edge, or a gap wider than the crystal's, comes from that sampling or the thin grains, and means only that no level was found in the gap there.", "r²SCAN": {"gap": 1.12, "the_perfect_crystal's_gap": 0.8, "highest_filled_level_over_the_valence_edge": -0.1, "lowest_empty_level_over_the_conduction_edge": 0.23}, "HSE06": {"gap": 1.5, "the_perfect_crystal's_gap": 1.14, "highest_filled_level_over_the_valence_edge": -0.1, "lowest_empty_level_over_the_conduction_edge": 0.26}, "PBEsol": {"gap": 0.81, "the_perfect_crystal's_gap": 0.5, "highest_filled_level_over_the_valence_edge": -0.1, "lowest_empty_level_over_the_conduction_edge": 0.21}}, "r²SCAN_other_forms": [{"repeat_in_coincidence_cells": 2, "boundary_energy_J_m2": 0.935, "excess_volume_A3_per_A2": 0.12}, {"repeat_in_coincidence_cells": 2, "boundary_energy_J_m2": 0.95, "excess_volume_A3_per_A2": 0.05}], "r²SCAN_structure": {"about": "The relaxed bicrystal, in Cartesian Å. One boundary lies at z = 16.03, and the other at about 0.", "cell": [[6.668, 0.0, 0.0], [-1.111, 10.124, 0.0], [0.0, 0.0, 32.057]], "atoms": ["Si 0.76 5.90 0.00", "Si 2.69 4.67 0.53", "Si 6.40 1.77 0.77", "Si -0.21 9.88 1.00", "Si 3.09 0.16 1.71", "Si 3.09 8.22 1.85", "Si -0.17 6.39 2.12", "Si 5.35 8.39 2.37", "Si 3.06 4.64 2.82", "Si -0.25 2.70 3.07", "Si 1.94 6.67 3.16", "Si 5.34 4.78 3.37", "Si 3.12 0.94 3.92", "Si 1.93 2.97 4.01", "Si 5.36 9.22 4.56", "Si 5.36 1.18 4.58", "Si 1.97 7.42 5.33", "Si 0.89 9.50 5.33", "Si 5.34 5.54 5.63", "Si 4.24 7.63 5.88", "Si 1.95 3.71 6.27", "Si 0.83 5.77 6.54", "Si 5.33 1.91 6.85", "Si 4.21 3.97 6.98", "Si 1.98 0.09 7.56", "Si 0.86 2.15 7.66", "Si 4.23 8.37 8.11", "Si 4.22 0.32 8.24", "Si 0.84 6.51 8.77", "Si -0.24 8.60 8.92", "Si 4.22 4.72 9.22", "Si 3.10 6.78 9.39", "Si 0.87 2.87 9.89", "Si -0.26 4.92 10.11", "Si 4.20 1.05 10.50", "Si 3.11 3.15 10.56", "Si -0.25 9.32 11.18", "Si 6.42 1.28 11.23", "Si 3.10 7.52 11.61", "Si 1.98 9.58 11.89", "Si -0.25 5.65 12.38", "Si 5.29 7.68 12.49", "Si 3.12 3.93 12.77", "Si 1.99 6.00 13.00", "Si 6.40 2.02 13.46", "Si 5.28 4.06 13.72", "Si 1.98 2.33 14.02", "Si 3.04 0.26 14.14", "Si 4.63 8.16 14.71", "Si 5.31 0.39 14.74", "Si 2.52 7.11 15.03", "Si 1.30 8.90 15.95", "Si 2.63 3.21 16.02", "Si 4.80 4.22 16.03", "Si 2.87 5.46 16.56", "Si -0.84 8.35 16.80", "Si 5.76 0.24 17.03", "Si 2.47 9.97 17.74", "Si 2.47 1.91 17.88", "Si 5.72 3.73 18.14", "Si 0.21 1.73 18.40", "Si 2.50 5.49 18.85", "Si 5.81 7.42 19.10", "Si 3.62 3.45 19.19", "Si 0.21 5.35 19.39", "Si 2.44 9.18 19.95", "Si 3.63 7.15 20.04", "Si 0.20 0.90 20.58", "Si 0.20 8.95 20.61", "Si 3.59 2.70 21.35", "Si 4.67 0.62 21.36", "Si 0.22 4.58 21.66", "Si 1.31 2.50 21.91", "Si 3.60 6.41 22.30", "Si 4.72 4.35 22.57", "Si 0.22 8.22 22.88", "Si 1.35 6.15 23.00", "Si 3.58 10.04 23.59", "Si 4.69 7.97 23.69", "Si 1.32 1.75 24.14", "Si 1.34 9.80 24.27", "Si 4.71 3.62 24.79", "Si 5.79 1.52 24.95", "Si 1.33 5.41 25.25", "Si 2.46 3.35 25.42", "Si 4.69 7.25 25.92", "Si 5.81 5.20 26.14", "Si 1.36 9.07 26.53", "Si 2.45 6.97 26.59", "Si 5.81 0.81 27.21", "Si -0.87 8.84 27.26", "Si 2.46 2.61 27.64", "Si 3.58 0.55 27.92", "Si 5.81 4.48 28.41", "Si 0.27 2.44 28.52", "Si 2.44 6.20 28.79", "Si 3.56 4.12 29.02", "Si -0.84 8.11 29.49", "Si 0.28 6.06 29.75", "Si 3.58 7.80 30.05", "Si 2.52 9.87 30.17", "Si 0.92 1.96 30.74", "Si 0.24 9.74 30.77", "Si 3.04 3.01 31.06", "Si 4.26 1.22 31.98", "Si 2.93 6.91 32.05"]}, "notes_on_the_results": {"doubts": ["In r²SCAN, HSE06 and PBEsol the cleaved cell is spin-polarised."]}, "run_times": ["search for the boundary's low forms, on Tersoff's potential for silicon (in LAMMPS) and the learned potential PET-MAD, 3 runs: 1,143 to 1,459 s each on 16 vCPUs (AMD EPYC, Intel Xeon).", "search for the boundary's low forms, on Kumagai's potential for silicon (in LAMMPS) and the learned potential PET-MAD, 3 runs: 1,073 to 1,500 s each on 16 vCPUs (AMD EPYC, Intel Xeon).", "r²SCAN relaxation of the bulk, in our DFT code (2 atoms): 4 s on 16 vCPUs (AMD EPYC).", "r²SCAN relaxation of one form of the boundary, with single points of it and of the perfect crystal, in our DFT code, 6 runs (102 to 204 atoms): 75 to 553 s each on 16 vCPUs (AMD EPYC, Intel Xeon).", "r²SCAN single points of the bicrystal and the perfect crystal, in our DFT code (106 atoms): 105 s on 16 vCPUs (Intel Xeon 6975P-C).", "search for the weakest cut, on the learned potential PET-MAD (106 atoms): 115 s on 16 vCPUs (AMD EPYC).", "r²SCAN relaxation and single point of the cleaved cell, in our DFT code, 3 runs (48 to 106 atoms): 510 to 2,438 s each on 16 vCPUs (AMD EPYC, AMD EPYC 9755, Intel Xeon).", "HSE06 relaxation of the bulk, in our DFT code (2 atoms): 17 s on 16 vCPUs (AMD EPYC).", "HSE06 single points of the bicrystal and the perfect crystal, in our DFT code (106 atoms): 26 s on one H100.", "HSE06 single point of the cleaved cell, in our DFT code (106 atoms): 30 s on one H100.", "PBEsol relaxation of the bulk, in our DFT code (2 atoms): 4 s on 16 vCPUs (AMD EPYC).", "PBEsol single points of the bicrystal and the perfect crystal, in our DFT code (106 atoms): 109 s on 16 vCPUs (Intel Xeon).", "PBEsol single point of the cleaved cell, in our DFT code (106 atoms): 555 s on 16 vCPUs (Intel Xeon).", "r²SCAN single points of the bicrystal and the perfect crystal, in our DFT code, 2 runs (200 atoms): 185 to 794 s each on 32 vCPUs (Intel Xeon).", "search for the perfect crystal's weakest flat cut, on the learned potential PET-MAD (48 atoms): 27 s on 8 vCPUs (AMD EPYC)."]}